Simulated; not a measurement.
{"material": "P-3m1 BaMg₂Bi₂(0001) on F-43m BAs(110)", "family": "junctions of semiconductors and insulators", "design": {"substrate": "BAs", "film": "BaMg2Bi2", "fit": 1}, "method": "One abrupt interface between two stoichiometric slabs in vacuum, at 0 K, with the film strained to the substrate. Indices are on the axes of each space group's standard setting. Each crystal was relaxed beforehand in r²SCAN+rVV10 in VASP. The learned potential PET-MAD ranked its faces and endings, and with D3 chose the arrangement, and but for magnetic metals and some other magnets set the film's thinning and inner displacements and each slab's far face, which DFT holds as they are. r²SCAN+rVV10 in our DFT code (PAW, 480 eV, dipole correction) relaxed up to 6 Å on each side of the interface, and the same atoms of each slab alone, for up to three pairs of endings. The values are those of the pair with the highest work of separation less the cost of its two cuts, which is the potential's less what the bare slabs gain in DFT. Band edges are those of the unstrained bulk crystals in HSE06, plus any spin–orbit shift, lined up by the atoms' potentials in each slab's middle, and followed to the interface along any field there. The spin–orbit shifts of BaMg₂Bi₂ are HSE06's own, on that build. They're how far the whole zone's edges move, against the mean potential, when the coupling is turned on. The spin–orbit shifts of BAs are from r²SCAN in VASP.", "check_against_measurements": {"summary": "The valence offsets were compared with published measurements on 103 pairs, whatever face was measured, and the conduction offsets on 40, many of them derived from measured gaps. They were 0.91 and 0.93 eV off (root mean square). Half of the valence offsets were within 0.38 eV, but 19 missed by over 1 eV, and the worst by 3.9 eV. Sorted afterwards, those with a face that is said to be made neutral by a partly filled plane, or with a warning of a field, did no better than predicting no change, and those with a gap of over 6 eV were about 1.2 eV off. The work and the dipole are unchecked. About a fifth of the library was added after this comparison: most of its magnets, ordered alloys and semimetals, every crystal of over 24 atoms, and those with Pr, Nd or a noble gas.", "properties": {"valence offset": {"bar": "missed, with a mean error in a change of 0.92 eV, against a bar of 0.35 and 1.76 for predicting no change", "least_change_taken_as_resolved": "0.95 eV"}, "conduction offset": {"bar": "missed, with a mean error in a change of 0.70 eV, against a bar of 0.35 and 1.42 for predicting no change", "least_change_taken_as_resolved": "0.95 eV"}}}, "known_limit": "Our DFT code often warns that a k-mesh, which is shifted off Γ, lacks the crystal's symmetry. For 107 bulk crystals with that warning, the HSE06 gaps were within 0.1 eV of VASP's. Its effect on the slabs is untested.", "warnings": ["Nothing tests how far the two crystals would react in time, or whether this interface could be grown. Other faces, endings or oxygen contents can give very different values."], "caution": "Some of these results are doubtful; see the notes after them.", "substrate": {"formula": "BAs", "space_group": "F-43m", "lattice_lengths_A": [4.78, 4.78, 4.78], "face": "(110)", "cells_in_the_ending": 1, "outer_planes_before_relaxing": "BAs, BAs at 1.7 Å", "on_the_relaxed_bare_face": "each element's outermost atom lies at a depth of 0.0 Å for As and 0.5 Å for B", "hse06_gap_eV": 1.75, "r2scan_rvv10_gap_without_spin_orbit_coupling_eV": 1.34, "spin_orbit_coupling_included": true, "bare_ionisation_energy_eV": 5.45, "bare_electron_affinity_eV": 3.69}, "film": {"formula": "BaMg2Bi2", "space_group": "P-3m1", "lattice_lengths_A": [4.86, 4.86, 8.248], "face": "(0001)", "cells_in_the_ending": 1, "outer_planes_before_relaxing": "Mg, Bi at 0.9 Å", "on_the_relaxed_bare_face": "each element's outermost atom lies at a depth of 0.0 Å for Mg, 0.6 Å for Bi and 2.9 Å for Ba", "note": "The lattice lengths are the unstrained crystal's, and the bare levels the strained film's.", "hse06_gap_eV": 0.49, "r2scan_rvv10_gap_without_spin_orbit_coupling_eV": 1.05, "spin_orbit_coupling_included": true, "bare_ionisation_energy_eV": 3.46, "bare_electron_affinity_eV": 2.97}, "fit": "4 cells of BaMg₂Bi₂(0001) on 5 of BAs(110), with [11-20] along [001], in 80.8 Å² and 200 atoms; the film is strained by +0.4% and −1.7% in the plane and +0.5% along its normal", "values": {"valence_offset_eV": 0.59, "conduction_offset_eV": -0.68, "work_of_separation_J_per_m2": 0.53, "shortest_distance_across_A": 2.26, "interface_dipole_eV": -1.4, "alignment": "straddling (type I), with the lower conduction edge in BaMg₂Bi₂ and the higher valence edge in BaMg₂Bi₂"}, "standard_errors": {}, "definitions": {"valence_offset_eV": "The film's valence edge less the substrate's.", "conduction_offset_eV": "The film's conduction edge less the substrate's.", "work_of_separation_J_per_m2": "The energy to part the interface into two relaxed slabs, with the film still strained.", "shortest_distance_across_A": "The shortest distance between an atom of the substrate and one of the film.", "interface_dipole_eV": "How far joining raises the film's levels against the substrate's, from where a common vacuum level puts them."}, "search": ["the learned potential PET-MAD, with D3's dispersion, relaxed 32 placings, and has a work of separation of 0.71 J/m² for this one", "BAs ends, before relaxing and in one cell of its face, in BAs, BAs at 1.7 Å", "BaMg₂Bi₂ ends, before relaxing and in one cell of its face, in Mg, Bi at 0.9 Å"], "other_endings": [], "bonding": "shortest distance across 2.26 Å (Mg–B, the film's atom first); contacts within 1.17 times their covalent radii and 0.7 Å of both atoms' shortest: Mg–B 1.2 per nm² at 2.26 Å, Mg–As 5.0 per nm² at 2.53–2.87 Å, Bi–B 1.2 per nm² at 2.70 Å, Bi–As 1.2 per nm² at 2.82 Å", "structure": {"cell_A": [[0.0, 4.78, 0.0], [-16.901, 0.0, 0.0], [0.0, 0.0, 60.48]], "symbols": "B As B As B As B As B As B As B As B As B As B As B As B As B As B As B As B As B As B As B As B As B As B As B As B As B As B As B As B As B As B As B As B As B As B As B As B As B As B As B As B As B As B As B As B As B As B As B As B As B As B As B As B As B As B As B As B As B As B As B As B As B As B As B As B As B As B As B As B As B As B As Mg Bi Ba Bi Mg Mg Bi Ba Bi Mg Mg Bi Ba Bi Mg Mg Bi Ba Bi Mg Mg Bi Ba Bi Mg Mg Bi Ba Bi Mg Mg Bi Ba Bi Mg Mg Bi Ba Bi Mg Mg Bi Ba Bi Mg Mg Bi Ba Bi Mg Mg Bi Ba Bi Mg Mg Bi Ba Bi Mg", "substrate_atoms": 140, "positions_from_the_learned_potential_A": [[-11.83, 2.12, 7.41], [-13.52, 1.12, 6.88], [-13.52, 4.78, 8.71], [-11.83, 3.61, 8.72], [-11.83, 2.38, 10.43], [-13.52, 1.19, 10.41], [-13.52, 0.0, 12.1], [-11.83, 3.59, 12.1], [-11.83, 2.39, 13.79], [-13.52, 1.2, 13.79], [-13.52, 0.0, 15.48], [-11.83, 3.59, 15.48], [-11.83, 2.39, 17.17], [-13.52, 1.2, 17.17], [-13.52, 4.78, 18.86], [-11.83, 3.59, 18.86], [-11.83, 2.39, 20.55], [-13.52, 1.2, 20.55], [-13.52, 0.0, 22.24], [-11.83, 3.59, 22.24], [-11.83, 2.39, 23.93], [-13.52, 1.2, 23.93], [-13.53, 4.77, 25.64], [-11.84, 3.58, 25.6], [-11.85, 2.35, 27.25], [-13.52, 1.17, 27.38], [-13.49, 4.66, 29.04], [-11.79, 3.51, 28.94], [-8.45, 2.12, 7.41], [-10.14, 1.12, 6.88], [-10.14, 4.78, 8.71], [-8.45, 3.61, 8.72], [-8.45, 2.38, 10.43], [-10.14, 1.19, 10.41], [-10.14, 0.0, 12.1], [-8.45, 3.59, 12.1], [-8.45, 2.39, 13.79], [-10.14, 1.2, 13.79], [-10.14, 0.0, 15.48], [-8.45, 3.59, 15.48], [-8.45, 2.39, 17.17], [-10.14, 1.2, 17.17], [-10.14, 4.78, 18.86], [-8.45, 3.59, 18.86], [-8.45, 2.39, 20.55], [-10.14, 1.2, 20.55], [-10.14, 0.0, 22.24], [-8.45, 3.59, 22.24], [-8.45, 2.39, 23.93], [-10.14, 1.2, 23.93], [-10.14, 4.77, 25.6], [-8.45, 3.59, 25.62], [-8.44, 2.38, 27.31], [-10.13, 1.24, 27.27], [-10.16, 4.59, 28.63], [-8.41, 3.7, 29.0], [-5.07, 2.12, 7.41], [-6.76, 1.12, 6.88], [-6.76, 4.78, 8.71], [-5.07, 3.61, 8.72], [-5.07, 2.38, 10.43], [-6.76, 1.19, 10.41], [-6.76, 0.0, 12.1], [-5.07, 3.59, 12.1], [-5.07, 2.39, 13.79], [-6.76, 1.2, 13.79], [-6.76, 0.0, 15.48], [-5.07, 3.59, 15.48], [-5.07, 2.39, 17.17], [-6.76, 1.2, 17.17], [-6.76, 4.78, 18.86], [-5.07, 3.59, 18.86], [-5.07, 2.39, 20.55], [-6.76, 1.2, 20.55], [-6.76, 0.0, 22.24], [-5.07, 3.59, 22.24], [-5.07, 2.39, 23.93], [-6.76, 1.2, 23.93], [-6.76, 4.77, 25.58], [-5.06, 3.59, 25.61], [-5.08, 2.39, 27.26], [-6.75, 1.2, 27.26], [-6.72, 4.76, 28.83], [-5.14, 3.5, 29.01], [-1.69, 2.12, 7.41], [-3.38, 1.12, 6.88], [-3.38, 4.78, 8.71], [-1.69, 3.61, 8.72], [-1.69, 2.38, 10.43], [-3.38, 1.19, 10.41], [-3.38, 0.0, 12.1], [-1.69, 3.59, 12.1], [-1.69, 2.39, 13.79], [-3.38, 1.2, 13.79], [-3.38, 0.0, 15.48], [-1.69, 3.59, 15.48], [-1.69, 2.39, 17.17], [-3.38, 1.2, 17.17], [-3.38, 4.78, 18.86], [-1.69, 3.59, 18.86], [-1.69, 2.39, 20.55], [-3.38, 1.2, 20.55], [-3.38, 0.0, 22.24], [-1.69, 3.59, 22.24], [-1.69, 2.39, 23.93], [-3.38, 1.2, 23.93], [-3.38, 4.78, 25.65], [-1.69, 3.57, 25.63], [-1.7, 2.37, 27.32], [-3.4, 1.2, 27.38], [-3.43, 4.67, 29.01], [-1.67, 3.58, 29.01], [-15.21, 2.12, 7.41], [-0.0, 1.12, 6.88], [-0.0, 4.78, 8.71], [-15.21, 3.61, 8.72], [-15.21, 2.38, 10.43], [-16.9, 1.19, 10.41], [0.0, 0.0, 12.1], [-15.21, 3.59, 12.1], [-15.21, 2.39, 13.79], [0.0, 1.2, 13.79], [0.0, 0.0, 15.48], [-15.21, 3.59, 15.48], [-15.21, 2.39, 17.17], [0.0, 1.2, 17.17], [0.0, 4.78, 18.86], [-15.21, 3.59, 18.86], [-15.21, 2.39, 20.55], [0.0, 1.2, 20.55], [0.0, 0.0, 22.24], [-15.21, 3.59, 22.24], [-15.21, 2.39, 23.93], [0.0, 1.2, 23.93], [-0.0, 4.77, 25.61], [-15.21, 3.58, 25.62], [-15.19, 2.38, 27.29], [-16.89, 1.2, 27.32], [-16.86, 4.62, 28.81], [-15.21, 3.44, 29.1], [-16.74, 3.02, 53.6], [-15.32, 0.62, 53.02], [-1.22, 0.63, 50.71], [-16.71, 3.01, 48.5], [-15.29, 0.62, 47.56], [-16.72, 3.02, 45.55], [-15.3, 0.63, 44.61], [-1.21, 0.62, 42.41], [-16.71, 3.01, 40.21], [-15.29, 0.62, 39.27], [-16.72, 3.02, 37.26], [-15.3, 0.63, 36.32], [-1.2, 0.72, 34.23], [-16.57, 3.23, 32.47], [-15.75, 1.07, 30.79], [-12.52, 0.63, 53.6], [-11.09, 3.01, 53.02], [-13.9, 3.02, 50.71], [-12.48, 0.62, 48.5], [-11.06, 3.01, 47.56], [-12.49, 0.63, 45.55], [-11.07, 3.02, 44.61], [-13.89, 3.02, 42.41], [-12.48, 0.62, 40.21], [-11.06, 3.01, 39.27], [-12.49, 0.63, 37.26], [-11.07, 3.02, 36.32], [-13.83, 2.94, 34.19], [-12.9, 0.44, 31.64], [-11.29, 2.73, 31.3], [-8.29, 3.02, 53.6], [-6.86, 0.62, 53.02], [-9.67, 0.63, 50.71], [-8.25, 3.01, 48.5], [-6.83, 0.62, 47.56], [-8.27, 3.02, 45.55], [-6.85, 0.63, 44.61], [-9.66, 0.62, 42.41], [-8.25, 3.01, 40.21], [-6.83, 0.62, 39.27], [-8.27, 3.02, 37.26], [-6.85, 0.63, 36.32], [-9.71, 0.54, 33.99], [-8.39, 2.91, 31.68], [-6.16, 1.45, 30.5], [-4.07, 0.63, 53.6], [-2.64, 3.01, 53.02], [-5.45, 3.02, 50.71], [-4.03, 0.62, 48.5], [-2.61, 3.01, 47.56], [-4.04, 0.63, 45.55], [-2.62, 3.02, 44.61], [-5.44, 3.02, 42.41], [-4.03, 0.62, 40.21], [-2.61, 3.01, 39.27], [-4.04, 0.63, 37.26], [-2.62, 3.02, 36.32], [-5.39, 3.04, 33.95], [-3.73, 0.54, 31.65], [-2.18, 2.86, 31.38]], "relaxed_positions_A": [[-11.83, 2.12, 7.41], [-13.52, 1.12, 6.88], [-13.52, 4.78, 8.71], [-11.83, 3.61, 8.72], [-11.83, 2.38, 10.43], [-13.52, 1.19, 10.41], [-13.52, 0.0, 12.1], [-11.83, 3.59, 12.1], [-11.83, 2.39, 13.79], [-13.52, 1.2, 13.79], [-13.52, 0.0, 15.48], [-11.83, 3.59, 15.48], [-11.83, 2.39, 17.17], [-13.52, 1.2, 17.17], [-13.52, 4.78, 18.86], [-11.83, 3.59, 18.86], [-11.83, 2.39, 20.55], [-13.52, 1.2, 20.55], [-13.52, 0.0, 22.24], [-11.83, 3.59, 22.24], [-11.83, 2.39, 23.93], [-13.52, 1.2, 23.93], [-13.52, 4.77, 25.64], [-11.84, 3.58, 25.61], [-11.84, 2.35, 27.26], [-13.52, 1.16, 27.38], [-13.49, 4.66, 29.06], [-11.79, 3.51, 28.97], [-8.45, 2.12, 7.41], [-10.14, 1.12, 6.88], [-10.14, 4.78, 8.71], [-8.45, 3.61, 8.72], [-8.45, 2.38, 10.43], [-10.14, 1.19, 10.41], [-10.14, 0.0, 12.1], [-8.45, 3.59, 12.1], [-8.45, 2.39, 13.79], [-10.14, 1.2, 13.79], [-10.14, 0.0, 15.48], [-8.45, 3.59, 15.48], [-8.45, 2.39, 17.17], [-10.14, 1.2, 17.17], [-10.14, 4.78, 18.86], [-8.45, 3.59, 18.86], [-8.45, 2.39, 20.55], [-10.14, 1.2, 20.55], [-10.14, 0.0, 22.24], [-8.45, 3.59, 22.24], [-8.45, 2.39, 23.93], [-10.14, 1.2, 23.93], [-10.14, 4.76, 25.6], [-8.44, 3.6, 25.63], [-8.43, 2.39, 27.33], [-10.13, 1.24, 27.27], [-10.15, 4.58, 28.64], [-8.39, 3.72, 29.03], [-5.07, 2.12, 7.41], [-6.76, 1.12, 6.88], [-6.76, 4.78, 8.71], [-5.07, 3.61, 8.72], [-5.07, 2.38, 10.43], [-6.76, 1.19, 10.41], [-6.76, 0.0, 12.1], [-5.07, 3.59, 12.1], [-5.07, 2.39, 13.79], [-6.76, 1.2, 13.79], [-6.76, 0.0, 15.48], [-5.07, 3.59, 15.48], [-5.07, 2.39, 17.17], [-6.76, 1.2, 17.17], [-6.76, 4.78, 18.86], [-5.07, 3.59, 18.86], [-5.07, 2.39, 20.55], [-6.76, 1.2, 20.55], [-6.76, 0.0, 22.24], [-5.07, 3.59, 22.24], [-5.07, 2.39, 23.93], [-6.76, 1.2, 23.93], [-6.76, 4.78, 25.6], [-5.07, 3.59, 25.62], [-5.07, 2.39, 27.28], [-6.75, 1.2, 27.28], [-6.71, 4.79, 28.9], [-5.14, 3.51, 29.02], [-1.69, 2.12, 7.41], [-3.38, 1.12, 6.88], [-3.38, 4.78, 8.71], [-1.69, 3.61, 8.72], [-1.69, 2.38, 10.43], [-3.38, 1.19, 10.41], [-3.38, 0.0, 12.1], [-1.69, 3.59, 12.1], [-1.69, 2.39, 13.79], [-3.38, 1.2, 13.79], [-3.38, 0.0, 15.48], [-1.69, 3.59, 15.48], [-1.69, 2.39, 17.17], [-3.38, 1.2, 17.17], [-3.38, 4.78, 18.86], [-1.69, 3.59, 18.86], [-1.69, 2.39, 20.55], [-3.38, 1.2, 20.55], [-3.38, 0.0, 22.24], [-1.69, 3.59, 22.24], [-1.69, 2.39, 23.93], [-3.38, 1.2, 23.93], [-3.38, 4.78, 25.65], [-1.7, 3.57, 25.64], [-1.7, 2.36, 27.32], [-3.41, 1.19, 27.38], [-3.43, 4.66, 29.01], [-1.69, 3.55, 29.03], [-15.21, 2.12, 7.41], [-0.0, 1.12, 6.88], [-0.0, 4.78, 8.71], [-15.21, 3.61, 8.72], [-15.21, 2.38, 10.43], [-16.9, 1.19, 10.41], [0.0, 0.0, 12.1], [-15.21, 3.59, 12.1], [-15.21, 2.39, 13.79], [0.0, 1.2, 13.79], [0.0, 0.0, 15.48], [-15.21, 3.59, 15.48], [-15.21, 2.39, 17.17], [0.0, 1.2, 17.17], [0.0, 4.78, 18.86], [-15.21, 3.59, 18.86], [-15.21, 2.39, 20.55], [0.0, 1.2, 20.55], [0.0, 0.0, 22.24], [-15.21, 3.59, 22.24], [-15.21, 2.39, 23.93], [0.0, 1.2, 23.93], [-0.0, 4.75, 25.62], [-15.2, 3.57, 25.62], [-15.19, 2.37, 27.27], [-16.89, 1.2, 27.34], [-16.86, 4.58, 28.82], [-15.19, 3.42, 29.08], [-16.78, 3.11, 53.62], [-15.35, 0.72, 53.05], [-1.26, 0.72, 50.74], [-16.74, 3.11, 48.53], [-15.32, 0.71, 47.58], [-16.75, 3.11, 45.58], [-15.33, 0.72, 44.63], [-1.25, 0.72, 42.44], [-16.74, 3.11, 40.24], [-15.32, 0.71, 39.3], [-16.75, 3.11, 37.29], [-15.33, 0.72, 36.35], [-1.22, 0.84, 34.28], [-16.6, 3.41, 32.42], [-15.73, 1.21, 30.84], [-12.55, 0.72, 53.62], [-11.12, 3.11, 53.05], [-13.93, 3.11, 50.74], [-12.51, 0.72, 48.53], [-11.09, 3.1, 47.58], [-12.53, 0.72, 45.58], [-11.11, 3.11, 44.63], [-13.92, 3.11, 42.44], [-12.51, 0.72, 40.24], [-11.09, 3.1, 39.3], [-12.53, 0.72, 37.29], [-11.11, 3.11, 36.35], [-13.88, 3.01, 34.23], [-12.95, 0.46, 31.65], [-11.3, 2.72, 31.32], [-8.32, 3.11, 53.62], [-6.9, 0.72, 53.05], [-9.71, 0.72, 50.74], [-8.29, 3.11, 48.53], [-6.87, 0.71, 47.58], [-8.3, 3.11, 45.58], [-6.88, 0.72, 44.63], [-9.7, 0.72, 42.44], [-8.29, 3.11, 40.24], [-6.87, 0.71, 39.3], [-8.3, 3.11, 37.29], [-6.88, 0.72, 36.35], [-9.71, 0.6, 34.07], [-8.43, 2.92, 31.73], [-6.18, 1.49, 30.53], [-4.1, 0.72, 53.62], [-2.67, 3.11, 53.05], [-5.48, 3.11, 50.74], [-4.06, 0.72, 48.53], [-2.64, 3.1, 47.58], [-4.08, 0.72, 45.58], [-2.65, 3.11, 44.63], [-5.47, 3.11, 42.44], [-4.06, 0.72, 40.24], [-2.64, 3.1, 39.3], [-4.08, 0.72, 37.29], [-2.65, 3.11, 36.35], [-5.39, 3.11, 34.01], [-3.76, 0.57, 31.7], [-2.24, 2.91, 31.42]], "largest_force_eV_per_A": 0.044}, "notes_on_the_results": {"warnings": ["The joined cell has next to no gap in r²SCAN, so the offsets depend on how the states there are filled.", "The comparison with measurements had no search of the whole zone, and took every spin–orbit shift from r²SCAN, so it doesn't test how the edges of BaMg₂Bi₂ are found here."]}, "run_times": ["structure search with the learned potential PET-MAD and D3 (200 atoms): 554 s on 16 vCPUs (AMD EPYC).", "r²SCAN+rVV10 potentials and edges of a bulk crystal in our DFT code, 2 runs (2 to 5 atoms): 4 s each on 16 vCPUs (AMD EPYC).", "HSE06 band edges of a bulk crystal in our DFT code, 2 runs (2 to 5 atoms): 8 to 9 s each on 16 vCPUs (AMD EPYC, Intel Xeon).", "r²SCAN+rVV10 relaxation of a slab in our DFT code, 3 runs (60 to 200 atoms): 96 to 1,583 s each on 16 vCPUs (Intel Xeon).", "r²SCAN+rVV10 single point of a slab in our DFT code, 3 runs (60 to 200 atoms): 52 to 1,235 s each on 16 vCPUs (Intel Xeon).", "HSE06 band edges of BAs, at listed points and over the zone, in our DFT code (2 atoms): 9 s on 16 vCPUs (AMD EPYC).", "HSE06 band edges of BaMg₂Bi₂, at listed points and over the zone, in our DFT code (5 atoms): 14 s on 16 vCPUs (Intel Xeon).", "HSE06 band edges of BaMg₂Bi₂ over the zone, without and with spin–orbit coupling, each started from r²SCAN, in our DFT code (5 atoms): 392 s on 16 vCPUs (Intel Xeon)."]}